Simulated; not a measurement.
{"material": "Fm-3m PtSn₂(110) on P4₂/mnm SnO₂(100)", "family": "metals on semiconductors and insulators", "design": {"substrate": "SnO2", "film": "PtSn2", "fit": 1}, "method": "One abrupt interface between two stoichiometric slabs in vacuum, at 0 K, with the film strained to the substrate. Indices are on the axes of each space group's standard setting. Each crystal was relaxed beforehand in r²SCAN+rVV10 in VASP. The learned potential PET-MAD ranked its faces and endings, and with D3 chose the arrangement, and but for magnetic metals and some other magnets set the film's thinning and inner displacements and each slab's far face, which DFT holds as they are. r²SCAN+rVV10 in our DFT code (PAW, 480 eV, dipole correction) relaxed up to 6 Å on each side of the interface, and the same atoms of each slab alone, for up to three pairs of endings. The values are those of the pair with the highest work of separation less the cost of its two cuts, which is the potential's less what the bare slabs gain in DFT. Band edges are those of the unstrained bulk crystals in HSE06, plus any spin–orbit shift from r²SCAN in VASP, lined up by the atoms' potentials in each slab's middle, and followed to the interface along any field there.", "check_against_measurements": {"summary": "The barriers were compared with published measurements on 249 pairs, whatever face was measured and with a pair's two barriers related by its measured gap, and were 0.45 eV off for electrons and 0.53 for holes (root mean square), with the largest misses on wide gaps. Their differences between two substrates under one metal beat predicting none, though for electrons only narrowly without the gaps of over 5 eV, but those between two metals on one substrate didn't: they were 0.44 eV off against 0.38, though 70% of those measured at 0.2 eV or more had the right sign. The works were compared with those of 62 pairs, mostly from liquid drops on ceramics or glass and then raised by 28% (the median by which the solid metals' calculated surface energies exceed their liquids' measured surface tensions), and were 0.76 J/m² too high on average, most of all on nitrides, SiC and diamond, and their differences were worse than predicting none (1.04 against 0.54 J/m²). The dipole is unchecked. Where two metals' barriers were calculated to differ by 0.65 eV or more, the measured difference was typically a third of that, so a ranking of metals is the calculation's, and may not hold in real contacts. The 25 electron barriers that were calculated at 0.6 eV or less, with 1.5 eV or more for holes, were 0.5 eV too low on average. About a fifth of the library was added after this comparison: most of its magnets, ordered alloys and semimetals, every crystal of over 24 atoms, and those with Pr, Nd or a noble gas. Eleven electron barriers with those metals, seven of them Cr's, were then 0.77 eV off, or 0.43 without Cr on BN, which was 2.2 eV too low. Three more were stopped unfinished.", "properties": {"electron barrier": {"bar": "missed, with an error in a change of substrate of 0.63 eV, against a bar of 0.40 and 1.31 for predicting no change", "least_change_taken_as_resolved": "0.65 eV"}, "hole barrier": {"bar": "missed, with an error in a change of substrate of 0.80 eV, against a bar of 0.40 and 1.71 for predicting no change", "least_change_taken_as_resolved": "0.8 eV"}}, "failed": {"a barrier's change between two metals on one substrate": "an error of 0.44 eV, against a bar of 0.40 and 0.38 for predicting no change", "work of separation": "an error in a change of 1.04 J/m², against a bar of 0.45 and 0.54 for predicting no change"}}, "known_limit": "Against measurements of liquid metals on crystals with a gap, this method's works of separation did worse than predicting no change. They are those of ideal, clean faces, and can be many times the measured ones, above all on diamond, SiC and nitrides.", "warnings": ["Nothing tests how far the two crystals would react in time, or whether this interface could be grown. Other faces, endings or oxygen contents can give very different values."], "caution": "Some of these results are doubtful; see the notes after them.", "substrate": {"formula": "SnO2", "space_group": "P4_2/mnm", "lattice_lengths_A": [4.752, 4.752, 3.205], "face": "(100)", "cells_in_the_ending": 1, "outer_planes_before_relaxing": "O, Sn at 0.9 Å, O at 1.8 Å, O at 2.4 Å", "on_the_relaxed_bare_face": "each element's outermost atom lies at a depth of 0.0 Å for O and 1.0 Å for Sn", "hse06_gap_eV": 2.85, "r2scan_rvv10_gap_without_spin_orbit_coupling_eV": 1.75, "spin_orbit_coupling_included": true, "bare_ionisation_energy_eV": 9.29, "bare_electron_affinity_eV": 6.43}, "film": {"formula": "PtSn2", "space_group": "Fm-3m", "lattice_lengths_A": [6.455, 6.455, 6.455], "face": "(110)", "cells_in_the_ending": 1, "outer_planes_before_relaxing": "PtSn₂, PtSn₂ at 2.3 Å", "on_the_relaxed_bare_face": "each element's outermost atom lies at a depth of 0.0 Å for Sn and 0.3 Å for Pt", "note": "The lattice lengths are the unstrained crystal's, and the bare levels the strained film's.", "bare_work_function_eV": 4.65}, "fit": "1 cell of PtSn₂(110) on 2 of SnO₂(100), with [1-10] along [010], in 30.5 Å² and 66 atoms; the film is strained by +4.1% and −0.7% in the plane and −2.0% along its normal", "values": {"electron_barrier_eV": 0.04, "hole_barrier_eV": 2.82, "work_of_separation_J_per_m2": 1.24, "shortest_distance_across_A": 2.05, "interface_dipole_eV": -1.82}, "standard_errors": {"electron_barrier_eV": 0.2, "hole_barrier_eV": 0.2, "interface_dipole_eV": 0.2}, "definitions": {"electron_barrier_eV": "The substrate's conduction edge less the Fermi level.", "hole_barrier_eV": "The Fermi level less the substrate's valence edge.", "work_of_separation_J_per_m2": "The energy to part the interface into two relaxed slabs, with the film still strained.", "shortest_distance_across_A": "The shortest distance between an atom of the substrate and one of the film.", "interface_dipole_eV": "How far joining raises the film's levels against the substrate's, from where a common vacuum level puts them.", "standard_errors": "Rough allowances for tied endings, a field in a slab, charge in r²SCAN's bands or a semimetal's gap on the k-mesh. They aren't statistical, and leave out the method's own error."}, "search": ["the learned potential PET-MAD, with D3's dispersion, relaxed 32 placings, and has a work of separation of 1.26 J/m² for this one", "SnO₂ ends, before relaxing and in one cell of its face, in O, Sn at 0.9 Å, O at 1.8 Å, O at 2.4 Å", "PtSn₂ ends, before relaxing and in one cell of its face, in PtSn₂, PtSn₂ at 2.3 Å"], "other_endings": [], "bonding": "shortest distance across 2.05 Å (Sn–O, the film's atom first); contacts within 1.17 times their covalent radii and 0.7 Å of both atoms' shortest: Sn–O 6.6 per nm² at 2.05–2.06 Å, Pt–Sn 3.3 per nm² at 2.72 Å", "structure": {"cell_A": [[0.0, 4.752, 0.0], [-6.41, 0.0, 0.0], [0.0, 0.0, 44.8]], "symbols": "O Sn O O Sn O O Sn O O Sn O O Sn O O Sn O O Sn O O Sn O O Sn O O Sn O O Sn O O Sn O O Sn O O Sn O O Sn O O Sn O Pt Sn Sn Pt Sn Sn Pt Sn Sn Pt Sn Sn Pt Sn Sn Pt Sn Sn", "substrate_atoms": 48, "positions_from_the_learned_potential_A": [[-3.21, 1.73, 6.7], [-1.6, 2.32, 7.74], [-3.2, 3.43, 8.6], [-1.6, 0.97, 9.26], [-3.21, 0.01, 10.14], [-1.6, 3.82, 11.05], [-3.2, 1.45, 11.6], [-1.6, 2.38, 12.51], [-3.2, 3.3, 13.44], [-1.6, 0.92, 13.96], [-3.2, 0.0, 14.89], [-1.6, 3.83, 15.81], [-3.2, 1.45, 16.34], [-1.6, 2.38, 17.26], [-3.2, 3.3, 18.19], [-1.6, 0.92, 18.72], [-3.2, 0.0, 19.64], [-1.6, 3.84, 20.58], [-3.2, 1.43, 21.13], [-1.59, 2.38, 22.02], [-3.21, 3.31, 22.89], [-1.57, 0.94, 23.52], [-3.2, 4.75, 24.33], [-1.7, 3.62, 25.19], [-0.0, 1.73, 6.7], [-4.81, 2.32, 7.74], [-6.41, 3.43, 8.6], [-4.81, 0.97, 9.26], [-0.0, 0.01, 10.14], [-4.81, 3.82, 11.05], [-6.41, 1.45, 11.6], [-4.81, 2.38, 12.51], [0.0, 3.3, 13.44], [-4.81, 0.92, 13.96], [0.0, 0.0, 14.89], [-4.81, 3.83, 15.81], [0.0, 1.45, 16.34], [-4.81, 2.38, 17.26], [0.0, 3.3, 18.19], [-4.81, 0.92, 18.72], [0.0, 0.0, 19.64], [-4.81, 3.84, 20.57], [-0.0, 1.45, 21.11], [-4.82, 2.38, 22.0], [-6.4, 3.31, 22.97], [-4.84, 0.92, 23.48], [-6.4, 4.72, 24.46], [-4.67, 3.62, 25.26], [-3.09, 2.7, 37.85], [-1.5, 0.33, 38.1], [-4.68, 0.33, 38.09], [-6.29, 0.33, 35.72], [-4.74, 2.7, 35.78], [-1.44, 2.7, 35.78], [-3.09, 2.7, 33.53], [-1.52, 0.33, 33.53], [-4.66, 0.33, 33.53], [-6.29, 0.33, 31.29], [-4.73, 2.7, 31.3], [-1.45, 2.7, 31.29], [-3.13, 2.7, 28.97], [-1.62, 0.4, 29.18], [-4.68, 0.23, 29.06], [-6.35, 0.72, 27.08], [-4.1, 1.97, 26.37], [-1.09, 3.02, 27.07]], "relaxed_positions_A": [[-3.21, 1.73, 6.7], [-1.6, 2.32, 7.74], [-3.2, 3.43, 8.6], [-1.6, 0.97, 9.26], [-3.21, 0.01, 10.14], [-1.6, 3.82, 11.05], [-3.2, 1.45, 11.6], [-1.6, 2.38, 12.51], [-3.2, 3.3, 13.44], [-1.6, 0.92, 13.96], [-3.2, 0.0, 14.89], [-1.6, 3.83, 15.81], [-3.2, 1.45, 16.34], [-1.6, 2.38, 17.26], [-3.2, 3.3, 18.19], [-1.6, 0.92, 18.72], [-3.2, 0.0, 19.64], [-1.6, 3.82, 20.55], [-3.2, 1.43, 21.11], [-1.59, 2.38, 22.02], [-3.2, 3.33, 22.86], [-1.58, 0.94, 23.5], [-3.2, 4.75, 24.34], [-1.7, 3.59, 25.17], [-0.0, 1.73, 6.7], [-4.81, 2.32, 7.74], [-6.41, 3.43, 8.6], [-4.81, 0.97, 9.26], [-0.0, 0.01, 10.14], [-4.81, 3.82, 11.05], [-6.41, 1.45, 11.6], [-4.81, 2.38, 12.51], [0.0, 3.3, 13.44], [-4.81, 0.92, 13.96], [0.0, 0.0, 14.89], [-4.81, 3.83, 15.81], [0.0, 1.45, 16.34], [-4.81, 2.38, 17.26], [0.0, 3.3, 18.19], [-4.81, 0.92, 18.72], [0.0, 0.0, 19.64], [-4.81, 3.82, 20.55], [0.0, 1.45, 21.09], [-4.81, 2.38, 22.0], [-6.4, 3.31, 22.94], [-4.83, 0.92, 23.46], [-6.4, 4.71, 24.46], [-4.67, 3.57, 25.22], [-3.15, 2.74, 37.87], [-1.56, 0.36, 38.12], [-4.74, 0.36, 38.11], [-6.35, 0.36, 35.74], [-4.8, 2.74, 35.8], [-1.49, 2.74, 35.8], [-3.15, 2.74, 33.55], [-1.58, 0.36, 33.56], [-4.71, 0.36, 33.55], [-6.35, 0.36, 31.32], [-4.78, 2.74, 31.32], [-1.51, 2.74, 31.32], [-3.17, 2.73, 28.98], [-1.66, 0.44, 29.17], [-4.75, 0.25, 29.08], [-6.39, 0.73, 27.07], [-4.14, 1.98, 26.4], [-1.14, 3.04, 27.07]], "largest_force_eV_per_A": 0.064}, "notes_on_the_results": {"warnings": ["The Fermi level has reached r²SCAN's own conduction band, whose carriers hold it back, so the barriers are less sure. The edges are read just behind the relaxed atoms."]}, "run_times": ["structure search with the learned potential PET-MAD and D3 (66 atoms): 142 s on 16 vCPUs (AMD EPYC).", "r²SCAN+rVV10 potentials and edges of a bulk crystal in our DFT code (6 atoms): 6 s on 16 vCPUs (Intel Xeon).", "HSE06 band edges of a bulk crystal in our DFT code (6 atoms): 5 s on 16 vCPUs (AMD EPYC).", "r²SCAN+rVV10 relaxation of a slab in our DFT code, 3 runs (18 to 66 atoms): 35 to 277 s each on 16 vCPUs (AMD EPYC, Intel Xeon).", "r²SCAN+rVV10 single point of a slab in our DFT code, 3 runs (18 to 66 atoms): 25 to 143 s each on 16 vCPUs (AMD EPYC, Intel Xeon)."]}